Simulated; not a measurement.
{"subject": "Segregation of S to the Σ13 (31-40)[0001] symmetric tilt boundary of Ru (hcp)", "series": ["Guests at the Σ13 (31-40)[0001] symmetric tilt boundary of Ru (hcp), in which the guest changes", "S at the grain boundaries of Ru (hcp), in which the boundary changes", "S at the Σ13 (31-40)[0001] symmetric tilt boundary of hcp metals, in which the host changes"], "method": "Plane-wave PAW r²SCAN, at a cutoff of 450 eV, with no spin–orbit coupling, zero-point energy or entropy. The periodic cell has 144 sites and one guest for every 0.83 nm² of the boundary, 8.5 Å from its images. Its size is fixed, and its second boundary, whose atoms are held, is 12.0 Å away. The learned potential PET-MAD proposed forms at the boundary from 67 starts. r²SCAN relaxed 7 of those forms, mostly the likeliest to be lowest. The perfect crystal, in a cell of 96 sites, was searched likewise. The starts had the guest both on sites and in holes, and an atom that it replaces goes to the perfect crystal. A guest beside a vacancy wasn't tried, and a large one may lie lower there. Relaxations ran to 0.015 eV/Å, looser than the program's default, on 5 k-points with a Gaussian smearing of 0.25 eV. Each energy is a single point on 30 k-points, at a smearing of 0.15 eV, with a search for lower electronic states, extrapolated to no smearing. In those the program solves a few k-points and interpolates to the rest, which isn't its default, and the search's trials take a coarser mesh. The other cells' meshes are about as dense. The other methods are such single points on r²SCAN's lowest structures, scaled to their own volume of Ru: PBEsol (360 eV, lengths × 0.9954) and RPBE (360 eV, lengths × 1.0116). Neighbours are an element's atoms up to 1.25 times as far as its nearest. A segregation energy is a form's energy less that of the guest's lowest form in the perfect crystal, so a negative one means that the boundary binds it. Whether the guest would dissolve or precipitate isn't tested.", "known_errors": "In our tests on 14 cases in metals, twice the area moved the lowest segregation energy by 0.04 eV on average (6% of the mean size, and at most 0.20 eV), and the change in the work of separation by 0.05 eV on average (5% of the mean size, and at most 0.39 eV). Harder searches on other potentials found a form over 0.05 eV lower, in the bulk or at the boundary, in none of 40 random cases, and on the faces in 1 of 40.", "lab_check": "This sort missed its lab check, of segregation energies in metals. Differences between guests' enthalpies in one metal were off by 0.43 eV, or 139% of their measured size. The median of three of our higher-energy boundaries stood for a polycrystal. Ours is the lowest site's energy at 0 K, while a measurement is made hot, and averages over many sites.", "clean_boundary": {"method": "r²SCAN", "crystal": "hcp", "sigma": 13, "disorientation_deg": 27.8, "work_of_separation_J_m2": 5.06, "roomiest_hole_radius_A": 1.99, "roomiest_hole_radius_in_the_bulk_A": 1.89, "repeat_in_coincidence_cells": 1, "found_by": "A search of 13,219 trials on interatomic potentials, ranked by the learned PET-MAD, varied the grains' slide, the boundary's number of atoms and its repeat, at the crystal's composition. r²SCAN relaxed the lowest candidates, and this is the lowest of those that ended soundly, or the simplest that ties with it."}, "in_the_perfect_crystal": [{"form": "in place of Ru", "r²SCAN": {"site_without_the_guest": {"neighbours": "12 Ru at a mean 2.67 Å", "Voronoi_volume_A3": 13.5}, "guest_off_that_site_A": 0.47, "guest_to_neighbours_A": {"Ru": [2.36, 2.37, 2.53, 2.53, 2.54, 2.54, 2.8, 2.81]}, "guest_Voronoi_volume_A3": 13.7, "largest_move_of_the_host_A": 0.06, "guest_Bader_charge_e": -0.56}}], "at_the_boundary": [{"form": "in place of Ru, 0.6 Å from the plane", "such_places_per_nm2": 4.81, "r²SCAN": {"site_without_the_guest": {"neighbours": "9 Ru at a mean 2.60 Å", "Voronoi_volume_A3": 13.9}, "guest_off_that_site_A": 0.33, "guest_to_neighbours_A": {"Ru": [2.35, 2.4, 2.49, 2.5, 2.5, 2.56, 2.61, 2.62, 2.68]}, "guest_Voronoi_volume_A3": 13.1, "largest_move_of_the_host_A": 0.26, "guest_Bader_charge_e": -0.65, "segregation_energy_eV": -2.41}}, {"form": "interstitial, 0.7 Å from the plane", "such_places_per_nm2": 9.63, "r²SCAN": {"nearest_site_of_the_clean_cell_A": 1.82, "guest_to_neighbours_A": {"Ru": [2.14, 2.21, 2.23, 2.26, 2.27, 2.47]}, "guest_Voronoi_volume_A3": 11.1, "largest_move_of_the_host_A": 0.33, "guest_Bader_charge_e": -0.56, "segregation_energy_eV": -1.97}}, {"form": "in place of Ru, 1.8 Å from the plane (the tightest site)", "such_places_per_nm2": 4.81, "r²SCAN": {"site_without_the_guest": {"neighbours": "11 Ru at a mean 2.64 Å", "Voronoi_volume_A3": 13.3}, "guest_to_neighbours_A": {"Ru": [2.32, 2.34, 2.41, 2.42, 2.45, 2.59]}, "guest_Voronoi_volume_A3": 13.1, "largest_move_of_the_host_A": 0.53, "guest_Bader_charge_e": -0.59, "segregation_energy_eV": -1.94}}, {"form": "interstitial, 1.9 Å from the plane", "such_places_per_nm2": 9.63, "r²SCAN": {"nearest_site_of_the_clean_cell_A": 1.07, "guest_to_neighbours_A": {"Ru": [2.14, 2.22, 2.22, 2.29, 2.3]}, "guest_Voronoi_volume_A3": 12.0, "largest_move_of_the_host_A": 1.13, "guest_Bader_charge_e": -0.55, "segregation_energy_eV": -1.74}}, {"form": "in place of Ru, on the plane", "such_places_per_nm2": 4.81, "r²SCAN": {"site_without_the_guest": {"neighbours": "11 Ru at a mean 2.75 Å", "Voronoi_volume_A3": 14.9}, "guest_off_that_site_A": 0.92, "guest_to_neighbours_A": {"Ru": [2.31, 2.33, 2.36, 2.37, 2.68, 2.8, 2.88]}, "guest_Voronoi_volume_A3": 14.7, "largest_move_of_the_host_A": 0.21, "guest_Bader_charge_e": -0.56, "segregation_energy_eV": -1.56}}, {"form": "interstitial, 0.7 Å from the plane", "such_places_per_nm2": 9.63, "r²SCAN": {"nearest_site_of_the_clean_cell_A": 1.45, "guest_to_neighbours_A": {"Ru": [2.14, 2.15, 2.18, 2.22, 2.38]}, "guest_Voronoi_volume_A3": 12.4, "largest_move_of_the_host_A": 0.78, "guest_Bader_charge_e": -0.5, "segregation_energy_eV": -1.44}}, {"form": "in place of Ru, 0.7 Å from the plane (the roomiest site)", "such_places_per_nm2": 4.81, "r²SCAN": {"site_without_the_guest": {"neighbours": "13 Ru at a mean 2.85 Å", "Voronoi_volume_A3": 15.9}, "guest_off_that_site_A": 0.85, "guest_to_neighbours_A": {"Ru": [2.31, 2.36, 2.38, 2.51, 2.51, 2.87]}, "guest_Voronoi_volume_A3": 15.9, "largest_move_of_the_host_A": 0.15, "guest_Bader_charge_e": -0.52, "segregation_energy_eV": -1.19}}], "lowest_form": {"segregation_energy_eV": {"r²SCAN": -2.41, "PBEsol": -2.47, "RPBE": -2.18}, "agreement": "The methods agree on the sign. In r²SCAN, PBEsol and RPBE the boundary binds the guest. They span 0.29 eV, or 12% of the largest."}, "cohesion": {"method": "The cell is parted at the weakest cut that was found for the clean boundary (others may be as weak) by 13 Å of vacuum, with a dipole correction, and relaxed. The change in the work of separation is the guest's energy on the faces less that in its lowest form at the boundary (Rice and Wang's measure), so a positive one strengthens it and a negative one embrittles it. This is ideal brittle parting, with no plasticity, and it matters only as far as the guest gathers there. r²SCAN relaxed 3 of the potential's forms on the faces.", "lab_check": "This sort passed its lab check, of the sign of a guest's effect on cohesion in metals. Most of those measurements are loose, and the size of the change is unchecked.", "doubts": ["Some of these results are doubtful; see the notes after them."], "with_the_guest_in_its_lowest_form_on_or_just_under_either_face": {"form": "1.0 Å beyond the outermost plane of a face, with one Ru site left empty on the other face", "r²SCAN": {"site_without_the_guest": {"neighbours": "5 Ru at a mean 2.56 Å"}, "guest_to_neighbours_A": {"Ru": [2.33, 2.38, 2.43, 2.43]}, "largest_move_of_the_host_A": 0.14, "guest_Bader_charge_e": -0.61, "change_in_work_function_eV": 0.12, "segregation_energy_eV": -5.28}, "change_in_work_of_separation_eV_per_guest": {"r²SCAN": -2.87, "PBEsol": -2.66, "RPBE": -2.79}, "at_this_coverage": {"r²SCAN": {"J_m2": -0.55, "percent_of_the_clean_work": -10.9}}, "agreement": "The methods agree on the sign. In r²SCAN, PBEsol and RPBE it lowers the work of separation of the boundary. They span 0.21 eV, or 7% of the largest."}, "with_the_guest_left_where_that_cut_finds_it": "the same form", "notes_on_the_results": {"doubts": ["In r²SCAN and RPBE, on the faces, the cell without the guest is magnetic, which may be an artefact."]}}, "structure": {"about": "The lowest form at the boundary, relaxed in r²SCAN, in Å, from the guest outwards. The boundary is normal to z.", "cell": [[8.525, 0.0, 0.0], [4.262, 9.75, 0.0], [0.0, 0.0, 23.99]], "atoms": "S 0.00 0.00 0.00; Ru 0.01 0.62 2.26; Ru 0.01 -1.85 -1.52; Ru 0.00 0.90 -2.32; Ru -2.14 -0.28 -1.26; Ru 2.15 -0.28 -1.26; Ru 0.00 2.56 -0.01; Ru -2.17 -0.63 1.32; Ru 2.18 -0.63 1.32; Ru 0.00 -2.17 1.56; Ru -2.18 2.07 1.70; Ru 2.19 2.07 1.70; Ru -2.12 2.34 -1.78; Ru 2.14 2.33 -1.78; Ru -2.18 -2.94 -0.27; Ru 2.19 -2.94 -0.27; Ru 0.00 3.15 2.88; Ru 4.27 0.30 0.09; Ru 0.00 -1.02 -4.16; Ru -2.13 -2.16 -3.07; Ru 2.14 -2.16 -3.07; Ru 0.00 -1.32 4.19; Ru -2.11 0.18 3.86; Ru 2.12 0.18 3.86; Ru -2.12 0.48 -3.84; Ru 2.13 0.48 -3.84; Ru 0.01 3.46 -2.89; Ru 0.01 -4.40 -1.14; Ru -2.13 -2.48 3.16; Ru 2.14 -2.48 3.16; Ru -2.11 4.19 0.02; Ru 2.12 4.19 0.02; Ru 0.01 -4.60 1.23; Ru -4.26 -1.80 -1.54; Ru 4.27 0.89 -2.36; Ru 4.27 0.56 2.48; Ru -4.26 -2.10 1.55; Ru 4.27 2.74 -0.15; Ru 0.01 1.29 4.93; Ru 0.01 -3.62 -3.63; Ru 0.01 1.60 -4.91; Ru 0.01 -3.92 3.70; Ru -2.12 2.77 4.41; Ru 2.13 2.77 4.41; Ru -2.12 4.67 2.64; Ru 2.13 4.67 2.64; Ru -2.13 3.08 -4.39; Ru 2.14 3.08 -4.39; Ru -2.13 -4.77 -2.55; Ru 2.14 -4.77 -2.55; Ru -4.26 -1.02 -4.18; Ru 4.27 3.16 2.92; Ru -4.26 -1.32 4.24; Ru 4.27 3.47 -2.89; Ru -2.12 -1.41 -5.69; Ru 2.13 -1.41 -5.69; Ru -4.26 -4.42 -1.15; Ru -2.12 -1.73 5.73; Ru -4.26 -4.55 1.23; Ru 2.13 -1.73 5.73; Ru -4.26 -3.62 -3.64; Ru 4.27 1.29 4.98; Ru 4.27 1.61 -4.94; Ru 0.00 3.90 5.53; Ru 0.00 -0.28 -6.78; Ru 0.00 -0.61 6.83; Ru -2.13 -4.02 -5.13; Ru 2.14 -4.02 -5.14; Ru -2.12 0.89 6.47; Ru 2.13 0.89 6.47; Ru 0.00 -2.89 -6.23; Ru -4.26 -3.92 3.72; Ru -2.12 1.22 -6.45; Ru 2.13 1.22 -6.45; Ru 0.00 4.21 -5.49; Ru 0.00 -3.21 6.28; Ru -2.13 -4.34 5.20; Ru 2.14 -4.34 5.20; Ru 0.00 2.02 7.57; Ru 0.00 2.36 -7.56; Ru 4.27 3.89 5.53; Ru -4.26 -0.28 -6.78; Ru -4.26 -0.61 6.84; Ru -4.26 -2.89 -6.24; Ru 4.27 4.22 -5.49; Ru -2.13 3.51 7.04; Ru 2.14 3.50 7.04; Ru -4.26 -3.22 6.29; Ru -2.13 3.82 -6.99; Ru 2.13 3.82 -6.99; Ru -2.13 -0.69 -8.28; Ru 2.13 -0.69 -8.28; Ru -2.12 -1.02 8.34; Ru 2.13 -1.02 8.34; Ru -2.13 -3.28 -7.74; Ru 2.14 -3.28 -7.74; Ru -2.13 -3.62 7.80; Ru 2.13 -3.62 7.80; Ru 4.27 2.02 7.58; Ru 4.27 2.36 -7.57; Ru 0.00 -2.13 -8.83; Ru 0.00 -2.49 8.92; Ru 0.00 4.63 8.13; Ru 0.00 0.49 -9.36; Ru 0.00 -4.79 -8.08; Ru 0.00 0.11 9.42; Ru -2.13 1.61 9.08; Ru 2.14 1.61 9.08; Ru -2.13 2.00 -9.09; Ru 2.13 2.00 -9.10; Ru -4.26 -2.13 -8.84; Ru -4.26 -2.49 8.92; Ru 4.27 4.63 8.13; Ru 4.27 0.49 -9.36; Ru -4.26 -4.79 -8.08; Ru 4.27 0.11 9.43; Ru 0.00 2.76 10.18; Ru -2.13 4.21 9.62; Ru 2.13 4.21 9.62; Ru -2.13 4.59 -9.50; Ru 2.13 4.59 -9.50; Ru 0.00 3.12 -10.34; Ru -2.13 -2.50 -10.45; Ru 2.13 -2.50 -10.45; Ru -2.13 -0.06 -10.76; Ru 2.13 -0.06 -10.76; Ru -2.13 -2.87 10.45; Ru 2.13 -2.87 10.45; Ru -2.13 -0.29 10.85; Ru 2.13 -0.29 10.85; Ru 0.00 -3.99 -10.65; Ru 4.27 2.76 10.18; Ru 0.00 -4.39 10.71; Ru 4.27 3.12 -10.34; Ru 0.00 -1.75 11.69; Ru 0.00 0.89 -11.99; Ru -4.26 -3.99 -10.65; Ru -2.13 2.37 11.80; Ru 2.13 2.37 11.80; Ru -4.26 -4.39 10.71; Ru -4.26 -1.75 11.69; Ru 4.27 0.89 -11.99; Ru -2.13 4.81 -11.89; Ru 2.13 4.81 -11.89"}, "run_times": ["relaxations with the learned potential PET-MAD, which propose the guest's sites, 3 runs (96 to 144 atoms): 98 to 260 s each on 16 vCPUs (AMD EPYC, Intel Xeon).", "r²SCAN relaxation, 15 runs (96 to 145 atoms): 79 to 2,790 s each on 8 vCPUs (AMD EPYC, Intel Xeon).", "r²SCAN single point, with a search for lower electronic states, in the DFT code, 2 runs (96 atoms): 659 to 876 s each on 8 vCPUs (AMD EPYC).", "PBEsol stresses of the perfect crystal, for its lattice, in the DFT code (2 atoms): 13 s on 16 vCPUs (AMD EPYC).", "PBEsol single point, with a search for lower electronic states, in the DFT code, 2 runs (96 atoms): 295 to 444 s each on 8 vCPUs (AMD EPYC).", "RPBE stresses of the perfect crystal, for its lattice, in the DFT code (2 atoms): 13 s on 16 vCPUs (AMD EPYC).", "RPBE single point, with a search for lower electronic states, in the DFT code, 2 runs (96 atoms): 255 to 619 s each on 8 vCPUs (AMD EPYC).", "r²SCAN single point, with a search for lower electronic states, in the DFT code, 8 runs (144 to 145 atoms): 950 to 3,194 s each on 16 vCPUs (AMD EPYC, Intel Xeon).", "PBEsol single point, with a search for lower electronic states, in the DFT code (144 atoms): 1,622 s on 16 vCPUs (Intel Xeon).", "PBEsol single point, with a search for lower electronic states, in the DFT code, 2 runs (144 atoms): 25 to 36 s each on one H200.", "RPBE single point, with a search for lower electronic states, in the DFT code (144 atoms): 556 s on 16 vCPUs (AMD EPYC).", "RPBE single point, with a search for lower electronic states, in the DFT code, 2 runs (144 atoms): 23 to 73 s each on one H200.", "r²SCAN relaxation (144 atoms): 37 s on one H200.", "r²SCAN relaxation, 5 runs (144 to 145 atoms): 925 to 2,641 s each on 16 vCPUs (AMD EPYC, AMD EPYC 9755, Intel Xeon).", "r²SCAN single point, with a search for lower electronic states, in the DFT code (144 atoms): 160 s on one H200.", "r²SCAN single point, with a search for lower electronic states, in the DFT code (144 atoms): 250 s on one H100.", "PBEsol single point, with a search for lower electronic states, in the DFT code (144 atoms): 46 s on one H100.", "RPBE single point, with a search for lower electronic states, in the DFT code (144 atoms): 77 s on one H100."]}